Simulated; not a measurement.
{"formula": "Sr3Sn2N2", "space_group": "P2_1/m", "property": "plasma frequency and Fermi velocity", "method": {"name": "r²SCAN+rVV10", "program": "The DFT code and BoltzTraP2 26.3.1", "known_error": "In our tests on 28 metals, its plasma frequencies missed the measured ones by 13% in the median and were mostly too high, most of all in the magnets Fe and FeSn, at 1.7 and 2.6 times the measured."}, "notes": ["BoltzTraP2 interpolated the bands from 468 irreducible k-points. The sums over the Fermi surface are at 300 K, without spin–orbit coupling. The plasma frequency is Drude's, unscreened. All electrons are taken to have one mean free path λ, which isn't calculated. Correlations that make electrons heavier are left out."], "caution": "Some of these results are doubtful; see the notes after them.", "values": {"plasma_frequency_eV": 2.59, "rms_fermi_velocity_1e5_m_per_s": 5.61, "resistivity_times_mean_free_path_1e-16_ohm_m2": 42.1, "lowest_plasma_frequency_eV": 0.46, "highest_plasma_frequency_eV": 4.4, "resistivity_times_mean_free_path_along_best_axis_1e-16_ohm_m2": 14.6, "resistivity_times_mean_free_path_along_worst_axis_1e-16_ohm_m2": null}, "structure": {"cell": {"a": 9.384, "b": 3.971, "c": 9.975, "beta": 111.52}, "sites": [["Sr", "2e", 0.0116, 0.25, 0.1642], ["Sr", "2e", 0.6381, 0.25, 0.8583], ["Sr", "2e", 0.8326, 0.25, 0.4472], ["Sn", "2e", 0.2732, 0.25, 0.8487], ["Sn", "2e", 0.3966, 0.25, 0.4347], ["N", "2e", 0.0669, 0.25, 0.6696], ["N", "2e", 0.1797, 0.25, 0.0124]], "relaxed_in": "r²SCAN+rVV10", "starting_structure": "a guess, made by putting other elements into another crystal's structure, and relaxing or resizing it with learned potentials"}, "ground_state": {"method": "r²SCAN+rVV10", "program": "dft", "energy_above_hull_meV_per_atom": 30, "magnetic_order": "none"}, "notes_on_the_results": {"notes": ["The plasma frequency is 4.40 eV along b, 0.81 at 19° from c and 0.46 at 19° from the normal to the bc plane, with a root mean square of 2.59. On their own k-mesh, these sums have 0.20 states per eV and atom at the Fermi level.", "The resistivity times λ is 14.6 × 10⁻¹⁶ Ω m² along b, 436 at 12° from [10−1] and 1400 at 16° from [101], with a harmonic mean of 42.1. A product of over 999 isn't given as a value, since it is only rough, and the k-mesh's noise can make it far too low.", "Its free electrons move almost only along one direction. Such a metal often opens a gap by a Peierls distortion, which needs a larger cell or less symmetry than the relaxation allows."]}, "run_times": {"this_property": ["r²SCAN+rVV10 single point with band energies, 5 runs (14 atoms, 120 k-points): from 12 s (bands at 65 k-points) to 30 s (bands at 320 k-points) on 16 vCPUs, summing to 1.8 min.", "BoltzTraP2, band interpolation and Boltzmann transport, 3 runs (14 atoms, 4 bands): from 2 s (65 irreducible k-points) to 3 s (468 irreducible k-points) on 4 vCPUs (AMD EPYC), summing to 7 s.", "Together these used 29 vCPU-minutes."]}}